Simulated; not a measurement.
{"subject": "Segregation of Ti to the Σ3 (112)[1-10] symmetric tilt boundary of Ir (fcc)", "series": ["Guests at the Σ3 (112)[1-10] symmetric tilt boundary of Ir (fcc), in which the guest changes", "Ti at the grain boundaries of Ir (fcc), in which the boundary changes", "Ti at the Σ3 (112)[1-10] symmetric tilt boundary of fcc metals, in which the host changes"], "method": "Plane-wave PAW r²SCAN in our DFT code, at a cutoff of 570 eV, with no spin–orbit coupling, zero-point energy or entropy. The periodic cell has 128 sites and one guest for every 0.72 nm² of the boundary, 8.6 Å from its images. Its size is fixed, and its second boundary, whose atoms are held, is 12.8 Å away. The learned potential PET-MAD proposed forms at the boundary from 20 starts. r²SCAN relaxed 6 of those forms, mostly the likeliest to be lowest. The perfect crystal, in a cell of 108 sites, was searched likewise. The starts had the guest both on sites and in holes, and an atom that it replaces goes to the perfect crystal. One of the forms at the boundary came instead from our search for this guest's hops. A guest beside a vacancy wasn't tried, and a large one may lie lower there. Relaxations ran to 0.015 eV/Å, looser than the program's default, on 5 k-points with a Gaussian smearing of 0.25 eV. Each energy is a single point on 31 k-points, at a smearing of 0.15 eV, with a search for lower electronic states, extrapolated to no smearing. In those the program solves a few k-points and interpolates to the rest, which isn't its default, and the search's trials take a coarser mesh. The other cells' meshes are about as dense. The other methods are such single points on r²SCAN's lowest structures, scaled to their own volume of Ir: PBEsol (330 eV, lengths × 0.9959) and RPBE (330 eV, lengths × 1.011). Neighbours are an element's atoms up to 1.25 times as far as its nearest. A segregation energy is a form's energy less that of the guest's lowest form in the perfect crystal, so a negative one means that the boundary binds it. Whether the guest would dissolve or precipitate isn't tested.", "known_errors": "In our tests on 14 cases in metals, twice the area moved the lowest segregation energy by 0.04 eV on average (6% of the mean size, and at most 0.20 eV), and the change in the work of separation by 0.05 eV on average (5% of the mean size, and at most 0.39 eV). Harder searches on other potentials found a form over 0.05 eV lower, in the bulk or at the boundary, in none of 40 random cases, and on the faces in 1 of 40.", "lab_check": "This sort missed its lab check, of segregation energies in metals. Differences between guests' enthalpies in one metal were off by 0.43 eV, or 139% of their measured size. The median of three of our higher-energy boundaries stood for a polycrystal. Ours is the lowest site's energy at 0 K, while a measurement is made hot, and averages over many sites.", "clean_boundary": {"method": "r²SCAN", "crystal": "fcc", "sigma": 3, "disorientation_deg": 60.0, "energy_J_m2": 0.97, "excess_volume_A": 0.23, "work_of_separation_J_m2": 4.98, "roomiest_hole_radius_A": 2.07, "roomiest_hole_radius_in_the_bulk_A": 1.92, "repeat_in_coincidence_cells": 1, "found_by": "A search of 2,336 trials on interatomic potentials, ranked by the learned PET-MAD, varied the grains' slide, the boundary's number of atoms and its repeat, at the crystal's composition. r²SCAN relaxed the lowest candidates, and this is the lowest of those that ended soundly, or the simplest that ties with it."}, "in_the_perfect_crystal": [{"form": "in place of Ir", "r²SCAN": {"site_without_the_guest": {"neighbours": "12 Ir at a mean 2.72 Å", "Voronoi_volume_A3": 14.2}, "guest_to_neighbours_A": {"Ir": [2.7, 2.7, 2.7, 2.7, 2.7, 2.7, 2.7, 2.71, 2.71, 2.71, 2.71, 2.71]}, "guest_Voronoi_volume_A3": 14.0, "largest_move_of_the_host_A": 0.03, "guest_Bader_charge_e": 1.62}}], "at_the_boundary": [{"form": "in place of Ir, 4.4 Å from the plane", "such_places_per_nm2": 11.05, "r²SCAN": {"site_without_the_guest": {"neighbours": "12 Ir at a mean 2.72 Å", "Voronoi_volume_A3": 14.3}, "guest_to_neighbours_A": {"Ir": [2.66, 2.66, 2.67, 2.7, 2.7, 2.71, 2.71, 2.73, 2.73, 2.75, 2.76, 2.78]}, "guest_Voronoi_volume_A3": 14.1, "largest_move_of_the_host_A": 0.03, "guest_Bader_charge_e": 1.62, "segregation_energy_eV": -0.08}}, {"form": "in place of Ir, 3.7 Å from the plane", "such_places_per_nm2": 11.05, "r²SCAN": {"site_without_the_guest": {"neighbours": "12 Ir at a mean 2.72 Å", "Voronoi_volume_A3": 14.2}, "guest_to_neighbours_A": {"Ir": [2.66, 2.67, 2.68, 2.68, 2.7, 2.7, 2.71, 2.72, 2.72, 2.74, 2.74, 2.78]}, "guest_Voronoi_volume_A3": 14.0, "largest_move_of_the_host_A": 0.03, "guest_Bader_charge_e": 1.61, "segregation_energy_eV": 0.11}}, {"form": "in place of Ir, 2.8 Å from the plane (the tightest site)", "such_places_per_nm2": 11.05, "r²SCAN": {"site_without_the_guest": {"neighbours": "12 Ir at a mean 2.71 Å", "Voronoi_volume_A3": 14.1}, "guest_to_neighbours_A": {"Ir": [2.65, 2.65, 2.65, 2.69, 2.69, 2.7, 2.71, 2.71, 2.74, 2.75, 2.75, 2.75]}, "guest_Voronoi_volume_A3": 14.0, "largest_move_of_the_host_A": 0.04, "guest_Bader_charge_e": 1.61, "segregation_energy_eV": 0.2}}, {"form": "in place of Ir, 1.4 Å from the plane", "such_places_per_nm2": 11.05, "r²SCAN": {"site_without_the_guest": {"neighbours": "11 Ir at a mean 2.68 Å", "Voronoi_volume_A3": 14.3}, "guest_to_neighbours_A": {"Ir": [2.59, 2.59, 2.64, 2.64, 2.68, 2.71, 2.71, 2.74, 2.74, 2.75, 2.75]}, "guest_Voronoi_volume_A3": 14.4, "largest_move_of_the_host_A": 0.06, "guest_Bader_charge_e": 1.61, "segregation_energy_eV": 0.23}}, {"form": "in place of Ir, 2.0 Å from the plane (the roomiest site)", "such_places_per_nm2": 11.05, "r²SCAN": {"site_without_the_guest": {"neighbours": "11 Ir at a mean 2.73 Å", "Voronoi_volume_A3": 15.3}, "guest_to_neighbours_A": {"Ir": [2.63, 2.69, 2.69, 2.71, 2.72, 2.73, 2.73, 2.75, 2.83, 2.83, 2.91]}, "guest_Voronoi_volume_A3": 15.6, "largest_move_of_the_host_A": 0.09, "guest_Bader_charge_e": 1.62, "segregation_energy_eV": 0.3}}, {"form": "in place of Ir, 0.5 Å from the plane", "such_places_per_nm2": 11.05, "r²SCAN": {"site_without_the_guest": {"neighbours": "10 Ir at a mean 2.69 Å", "Voronoi_volume_A3": 15.2}, "guest_to_neighbours_A": {"Ir": [2.59, 2.59, 2.69, 2.69, 2.7, 2.7, 2.73, 2.73, 2.75, 2.78]}, "guest_Voronoi_volume_A3": 15.4, "largest_move_of_the_host_A": 0.07, "guest_Bader_charge_e": 1.62, "segregation_energy_eV": 0.36}}], "lowest_form": {"segregation_energy_eV": {"r²SCAN": -0.08, "PBEsol": -0.07, "RPBE": -0.08}, "agreement": "The methods agree on the sign. In r²SCAN, PBEsol and RPBE the boundary binds the guest. They span 0.01 eV, or 12% of the largest.", "second_code": "On the same structures and the relaxations' k-points, VASP's r²SCAN differs from our DFT code's by -0.002 eV, or 2.5% of the value."}, "cohesion": {"method": "The cell is parted at the weakest cut that was found for the clean boundary (others may be as weak) by 13 Å of vacuum, with a dipole correction, and relaxed. The change in the work of separation is the guest's energy on the faces less that in its lowest form at the boundary (Rice and Wang's measure), so a positive one strengthens it and a negative one embrittles it. This is ideal brittle parting, with no plasticity, and it matters only as far as the guest gathers there. r²SCAN relaxed 3 of the potential's forms on the faces.", "lab_check": "This sort passed its lab check, of the sign of a guest's effect on cohesion in metals. Most of those measurements are loose, and the size of the change is unchecked.", "with_the_guest_in_its_lowest_form_on_or_just_under_either_face": {"form": "in place of Ir, 2.2 Å beneath the outermost plane of a face", "r²SCAN": {"site_without_the_guest": {"neighbours": "12 Ir at a mean 2.70 Å", "Voronoi_volume_A3": 13.9}, "guest_to_neighbours_A": {"Ir": [2.54, 2.54, 2.66, 2.7, 2.7, 2.7, 2.72, 2.73, 2.73, 2.73, 2.76, 2.76]}, "guest_Voronoi_volume_A3": 13.7, "largest_move_of_the_host_A": 0.04, "guest_Bader_charge_e": 1.63, "change_in_work_function_eV": -0.08, "segregation_energy_eV": -0.29}, "change_in_work_of_separation_eV_per_guest": {"r²SCAN": -0.2, "PBEsol": -0.2, "RPBE": -0.19}, "at_this_coverage": {"r²SCAN": {"J_m2": -0.04, "percent_of_the_clean_work": -0.9}}, "agreement": "The methods agree on the sign. In r²SCAN, PBEsol and RPBE it lowers the work of separation of the boundary. They span 0.01 eV, or 5% of the largest."}, "with_the_guest_left_where_that_cut_finds_it": "That cut misses the guest, which stays 3.7 Å under a face."}, "structure": {"about": "The lowest form at the boundary, relaxed in r²SCAN, in Å, from the guest outwards. The boundary is normal to z.", "cell": [[5.438, 6.66, 0.0], [-5.438, 6.66, 0.0], [0.0, 0.0, 25.569]], "atoms": "Ti 0.00 0.00 0.00; Ir -1.36 -2.20 0.64; Ir 1.36 -2.20 0.64; Ir 0.00 2.22 1.49; Ir 2.70 0.01 -0.05; Ir -2.70 0.01 -0.05; Ir -1.38 0.04 2.33; Ir 1.38 0.04 2.33; Ir -1.35 2.21 -0.87; Ir 1.35 2.21 -0.87; Ir 1.36 0.01 -2.40; Ir -1.36 0.01 -2.40; Ir 0.00 -2.21 -1.69; Ir 0.00 -2.20 2.96; Ir 2.70 2.20 1.51; Ir -2.71 2.20 1.51; Ir -2.70 -2.20 -1.70; Ir 2.70 -2.20 -1.70; Ir 0.00 2.21 -3.21; Ir 2.72 -2.21 2.96; Ir -2.72 -2.21 2.96; Ir 1.35 2.29 3.81; Ir -1.35 2.29 3.81; Ir 0.00 -4.43 1.49; Ir -1.36 4.45 0.64; Ir 1.36 4.45 0.64; Ir 4.08 0.03 2.33; Ir -4.08 0.03 2.33; Ir 1.36 -4.44 -0.87; Ir -1.36 -4.44 -0.87; Ir 4.08 0.01 -2.41; Ir -4.08 0.01 -2.41; Ir 0.00 -0.01 -4.74; Ir 0.00 4.43 -1.69; Ir -2.72 2.22 -3.22; Ir 2.72 2.22 -3.22; Ir -1.35 -2.23 -4.05; Ir 1.36 -2.23 -4.05; Ir 1.35 -1.07 4.89; Ir -1.36 -1.07 4.89; Ir 0.00 4.46 2.98; Ir -2.73 -0.01 -4.76; Ir 2.73 -0.01 -4.76; Ir 0.00 -4.45 -3.23; Ir 0.00 1.11 5.71; Ir 1.36 -4.37 3.80; Ir -1.36 -4.37 3.80; Ir -1.36 4.43 -4.04; Ir 1.36 4.43 -4.04; Ir -1.36 2.21 -5.59; Ir 1.36 2.22 -5.59; Ir 2.72 1.11 5.71; Ir -2.72 1.11 5.71; Ir 4.07 -1.06 4.89; Ir -4.08 -1.06 4.89; Ir 0.00 -6.65 -0.05; Ir 0.00 -2.24 -6.43; Ir -1.36 -0.01 -7.07; Ir 1.36 -0.01 -7.07; Ir 0.00 -1.11 7.19; Ir -1.35 -4.44 -5.60; Ir 1.36 -4.44 -5.60; Ir 1.36 -3.32 6.36; Ir -1.36 -3.32 6.36; Ir 1.36 3.35 6.36; Ir -1.36 3.35 6.36; Ir -2.72 -2.25 -6.43; Ir 2.72 -2.25 -6.43; Ir 2.72 -1.11 7.18; Ir -2.72 -1.11 7.18; Ir 0.00 4.41 -6.42; Ir 0.00 -5.55 5.71; Ir -4.08 -0.01 -7.07; Ir 4.08 -0.01 -7.07; Ir 0.00 6.65 -4.74; Ir 0.00 2.16 -7.90; Ir -1.36 1.12 8.04; Ir 1.36 1.12 8.04; Ir -2.72 2.16 -7.90; Ir 2.72 2.16 -7.90; Ir 0.00 -1.17 -8.98; Ir 0.00 5.55 7.19; Ir -4.08 1.12 8.04; Ir 4.08 1.12 8.04; Ir 0.00 -4.50 -7.90; Ir 0.00 -3.33 8.74; Ir 0.00 3.33 8.74; Ir -2.72 -1.17 -8.98; Ir 2.72 -1.17 -8.98; Ir 1.36 -1.12 9.56; Ir -1.36 -1.12 9.56; Ir 2.72 -3.33 8.74; Ir -2.72 -3.33 8.74; Ir 0.00 1.10 10.38; Ir -1.36 3.32 -9.81; Ir 1.36 3.32 -9.81; Ir -4.08 -1.12 9.56; Ir 4.08 -1.11 9.56; Ir -1.36 -3.34 -9.81; Ir 1.36 -3.34 -9.81; Ir 0.00 1.08 -10.45; Ir 0.00 5.49 -8.98; Ir -2.72 1.10 10.38; Ir 2.72 1.10 10.38; Ir -2.72 1.08 -10.45; Ir 2.72 1.08 -10.45; Ir -1.36 -1.12 -11.28; Ir 1.36 -1.12 -11.28; Ir -1.36 -3.33 11.09; Ir 1.36 -3.33 11.09; Ir 1.36 3.33 11.09; Ir -1.36 3.33 11.09; Ir 0.00 -5.56 10.38; Ir 0.00 -5.58 -10.45; Ir 0.00 -1.11 11.91; Ir -4.08 -1.12 -11.28; Ir 4.08 -1.11 -11.28; Ir 2.72 -1.11 11.91; Ir -2.72 -1.11 11.91; Ir 0.00 3.31 -12.14; Ir 0.00 -3.34 -12.14; Ir 1.36 1.10 12.73; Ir -1.36 1.10 12.73; Ir -2.72 3.31 -12.14; Ir 2.72 3.31 -12.14; Ir 0.00 5.55 11.91; Ir -4.08 1.10 12.73; Ir 4.08 1.10 12.73"}, "run_times": ["relaxations with the learned potential PET-MAD, which propose the guest's sites, 3 runs (108 to 128 atoms): 64 to 218 s each on 16 vCPUs (AMD EPYC, Intel Xeon).", "r²SCAN relaxation in our DFT code, 4 runs (108 to 109 atoms): 135 to 568 s each on 8 vCPUs (AMD EPYC).", "r²SCAN single point, with a search for lower electronic states, in our DFT code, 6 runs (108 to 128 atoms): 302 to 4,756 s each on 16 vCPUs (AMD EPYC, Intel Xeon).", "r²SCAN single point, with a search for lower electronic states, in our DFT code, 3 runs (108 to 128 atoms): 42 to 75 s each on one H200.", "PBEsol stresses of the perfect crystal, for its lattice, in our DFT code (1 atoms): 5 s on 16 vCPUs (AMD EPYC).", "PBEsol single point, with a search for lower electronic states, in our DFT code, 2 runs (108 atoms): 139 to 231 s each on 8 vCPUs (AMD EPYC).", "RPBE stresses of the perfect crystal, for its lattice, in our DFT code (1 atoms): 5 s on 16 vCPUs (AMD EPYC).", "RPBE single point, with a search for lower electronic states, in our DFT code, 2 runs (108 atoms): 145 to 253 s each on 8 vCPUs (AMD EPYC).", "r²SCAN relaxation in our DFT code (128 atoms): 15 s on one H200.", "r²SCAN relaxation in our DFT code, 6 runs (128 atoms): 303 to 1,331 s each on 16 vCPUs (AMD EPYC, Intel Xeon).", "r²SCAN relaxation in our DFT code, 6 runs (128 atoms): 12 to 25 s each on one H100.", "r²SCAN single point, with a search for lower electronic states, in our DFT code, 3 runs (128 atoms): 54 to 93 s each on one H100.", "PBEsol single point, with a search for lower electronic states, in our DFT code, 3 runs (128 atoms): 30 to 52 s each on one H100.", "PBEsol single point, with a search for lower electronic states, in our DFT code, 2 runs (128 atoms): 24 to 28 s each on one H200.", "RPBE single point, with a search for lower electronic states, in our DFT code, 3 runs (128 atoms): 20 to 72 s each on one H100.", "RPBE single point, with a search for lower electronic states, in our DFT code, 2 runs (128 atoms): 25 to 26 s each on one H200."]}